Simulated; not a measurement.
{"formula": "CuMg31O32", "space_group": "Pm-3m", "property": "effective masses", "method": {"name": "r²SCAN without spin–orbit coupling or phonons, as the bare bands' conductivity masses, averaged over each edge's carriers at 300 K", "program": "The DFT code and BoltzTraP2 26.3.1", "known_error": "We have no test on magnets or on bands as narrow as its electrons' and holes', whose masses depend strongly on the functional, and whose real carriers often hop as small polarons."}, "notes": ["The distance to the next band is the least at one k-point, among the states within 0.1 eV of the edge.", "The masses are averaged over magnetic domains.", "A density-of-states mass is that of one band with both spins which would hold as many carriers.", "The moments are held in their order, which a real crystal may have lost at 300 K. Another order, even of nearly the same energy, can halve or double a heavy mass.", "Values are capped at 50 mₑ. A heavier mass is only rough, and the interpolation's noise can make it far too light.", "The calculated cell is nearly 32 copies of a smaller one. That folds the bands, so the next band can be the same one, brought from another wavevector.", "The remaining notes are on the crystal's structure and ground state.", "r²SCAN can choose the wrong magnetic order, or give one to a crystal that really has none."], "caution": "Some of these results are doubtful; see the notes after them.", "values": {"electron_mass_mₑ": "over 50", "electron_density_of_states_mass_mₑ": 9.9, "effective_density_of_conduction_states_at_300_K_per_cm3": 7.9e+20, "distance_to_the_next_conduction_band_of_its_spin_eV": 3.26, "distance_to_the_conduction_bottom_of_the_other_spin_eV": 3.25, "hole_mass_mₑ": 38, "hole_density_of_states_mass_mₑ": 7.8, "effective_density_of_valence_states_at_300_K_per_cm3": 5.5e+20, "distance_to_the_next_valence_band_of_its_spin_eV": 1.2, "distance_to_the_valence_top_of_the_other_spin_eV": 0.51}, "structure": {"cell": {"a": 8.411}, "sites": [["Cu", "1a", 0, 0, 0], ["Mg", "1b", 0.5, 0.5, 0.5], ["Mg", "3c", 0, 0.5, 0.5], ["Mg", "3d", 0.5, 0, 0], ["Mg", "12i", 0, 0.2495, 0.2495], ["Mg", "12j", 0.5, 0.2499, 0.2499], ["O", "6e", 0.2522, 0, 0], ["O", "6f", 0.25, 0.5, 0.5], ["O", "8g", 0.2497, 0.2497, 0.2497], ["O", "12h", 0.2499, 0.5, 0]], "relaxed_in": "r²SCAN", "starting_structure": "a guess, made by putting other elements into another crystal's structure, and relaxing or resizing it with learned potentials"}, "ground_state": {"method": "r²SCAN", "program": "dft", "energy_above_hull_meV_per_atom": 9, "magnetic_order": "ferromagnetic", "kind_of_order_is_decided_in_this_method": false}, "notes_on_the_results": {"notes": ["Electrons: 73 mₑ in all directions. Their density-of-states mass, that of one band with both spins which would hold as many carriers as all their valleys do, is 9.95 mₑ. At the edge's own wavevector, the next band of its spin lies 4.99 eV higher. Among the states within 0.1 eV of the edge, that vertical distance falls to about 3.26 eV. The other spin's edge lies about 3.25 eV higher.", "The gap of these bands, 0.77 eV, is well under HSE06's, 3.35, but HSE06 can overstate the gaps of such compounds, so either may be the nearer.", "The remaining notes are on the crystal's structure and ground state.", "The magnetic order is undecided, since the lowest states are too close to rank with confidence. The spins lie 8.4 Å or more apart and hardly couple, so they would be paramagnetic at all but the lowest temperatures.", "A distortion to a lower symmetry strains the crystal by up to 0.4% and shifts atoms by up to 0.08 Å, which is averaged out in the structure that is given.", "Without a U, the gap in r²SCAN of a compound with moments on an open d shell can be several times too narrow."]}, "run_times": {"this_property": ["r²SCAN single point with band energies, 7 runs (64 atoms, 5×5×5 k-mesh, spin-polarised): from 36 s (bands at 1 k-point) to 3.8 min (bands at 160 k-points) on 16 vCPUs (AMD EPYC), summing to 16 min.", "BoltzTraP2, band interpolation and Boltzmann transport (64 atoms, 2 bands, 23 irreducible k-points): 3 s on 4 vCPUs (AMD EPYC).", "Together these used 4.2 vCPU-hours."]}}